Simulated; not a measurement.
{"subject": "a clean grain boundary", "material": "IrAl (CsCl type)", "boundary": "Σ57 (445)[1-10] symmetric tilt boundary", "method": "Plane-wave PAW DFT in our DFT code, at 0 K, without vibrations or spin–orbit coupling. The cell is a periodic bicrystal of 140 atoms, with two equivalent boundaries about 14 Å apart. r²SCAN relaxed its atoms (to 0.01 eV/Å, from a shaken start in place of the program's test for saddles) and its third vector, with the other two held at r²SCAN's bulk lattice. The boundary's energy is the bicrystal's excess over the perfect crystal, on the same k-points in the plane. The work of separation is the energy to part one boundary into two faces in the same repeat, so it has no plastic work and no larger reconstruction. The faces are as the cut leaves them, and may keep part of the boundary. r²SCAN relaxed the faces on a coarser mesh, and their energy is on the bicrystal's. The values in PBEsol and RPBE are single points on r²SCAN's structures, scaled evenly to each method's own bulk volume. The bicrystal's mesh has 56 k-points, a Gaussian smearing of 0.15 eV is extrapolated to none, and the smooth cutoff's middle is 570 eV in r²SCAN, 450 eV in PBEsol and 450 eV in RPBE. The search for lower electronic states was on for these energies.", "search": "Potentials only proposed the structures. 542 trials, many with annealing, varied the grains' slide and the boundary's number of atoms, in one coincidence cell alone, at the crystal's own composition. Most ran on the learned potential NEP89, and the learned potential PET-MAD ranked the best. The first two searches, which were independent, ended on the same energy. r²SCAN relaxed 3 candidates, and this is the lowest that ended soundly, or the simplest within 0.003 J/m² plus 0.7% of it. The cut is the weakest that the potential found among 101 flat and wavy ones, with the two weakest compared in r²SCAN.", "lab_check": "Our energies of conducting compounds' boundaries have no lab check, as we found no usable measurement.", "our_tests": "These are of samples from all our crystals. Of 62 boundaries searched again, about three times as long and from other seeds, 4 fell by 3 to 5% in energy and no other by over 1%. In 30, grains 1.7 times as thick changed the energy by 1.3% on average (at most 6.5%), and the excess volume by 0.03 Å (10% of its mean). Relaxing 13 again, with no symmetry and the program's own tolerances and test for saddles, left 12 within 0.5%, while one grain of the other transformed. On six, VASP's r²SCAN was within 3% of our DFT code's in the work of separation, and in the energy within 4%, or 0.003 J/m² for a twin of 0.02.", "doubts": ["Its work of separation is an upper bound, as a larger repeat or a further search may find a weaker cut."], "geometry": {"relation": "The upper grain is the lower one turned by 180° about the boundary's normal.", "disorientation_deg": 61.1, "lower_grain's_directions": {"x": "[1-10]", "y": "[55-8]"}, "r²SCAN_lattice_constants_A": [2.994, 2.994, 2.994], "in_series": ["symmetric tilt about [1-10], at 97.0° (the tilt angle, which is 0° on (001))"]}, "boundary_energy_J_m2": {"r²SCAN": 1.676, "PBEsol": 1.617, "RPBE": 1.412}, "work_of_separation_J_m2": {"r²SCAN": 3.36, "PBEsol": 3.57, "RPBE": 2.76}, "agreement": "The methods agree on the sign of the boundary's energy, and span 16% of r²SCAN's value. The methods agree on the sign of the work of separation, and span 24% of r²SCAN's value.", "r²SCAN_form": {"about": "A bond joins unlike atoms within 3.24 Å, so any between like atoms go uncounted. An atom is disturbed if its nearest shells, of twelve or more atoms, lie, as a root mean square, over a tenth of the shortest bond from their places in either grain. A hole's radius is the distance from its middle to the nearest nucleus. Counts are for one boundary.", "excess_volume_A3_per_A2": 0.5, "repeat_in_coincidence_cells": 1, "repeat's_area_A2": 67.7, "the_boundary's_plane_is": "no mirror or glide plane", "disturbed_atoms_per_nm2": 38.4, "net_bonds_missing_per_nm2": 17.7, "bonds_cut_in_separation_per_nm2": 22.2, "shortest_distances_A": {"bicrystal": {"Al–Al": 2.63, "Al–Ir": 2.39, "Ir–Ir": 2.53}, "bulk": {"Al–Al": 2.99, "Al–Ir": 2.59, "Ir–Ir": 2.99}}, "roomiest_hole's_radius_A": {"bicrystal": 2.17, "bulk": 1.67}}, "r²SCAN_sites": {"about": "The 12 most disturbed of the boundary's unlike sites, and then the bulk's.", "columns": ["element", "height_over_the_boundary_A", "in_each_repeat", "bonds", "shortest_bond_A", "mean_bond_A", "voronoi_volume_A3", "bader_charge_e"], "rows": [["Ir", -0.17, 1, 5, 2.44, 2.48, 13.8, -2.3], ["Al", -0.12, 1, 5, 2.39, 2.49, 14.1, 2.12], ["Al", -0.16, 1, 7, 2.62, 2.71, 16.1, 2.12], ["Al", -0.14, 1, 9, 2.55, 2.83, 17.0, 2.1], ["Al", -0.05, 1, 9, 2.48, 2.8, 16.8, 2.11], ["Ir", -0.16, 1, 8, 2.54, 2.66, 15.1, -2.59], ["Ir", -1.44, 1, 7, 2.47, 2.6, 13.8, -2.55], ["Ir", 1.09, 1, 7, 2.46, 2.6, 13.8, -2.66], ["Ir", -1.05, 1, 7, 2.44, 2.54, 14.8, -3.19], ["Al", 1.16, 1, 6, 2.56, 2.62, 14.7, 2.14], ["Al", 1.51, 1, 5, 2.54, 2.6, 16.0, 2.11], ["Ir", -1.6, 1, 7, 2.49, 2.7, 15.0, -1.8], ["Ir", "bulk", null, 8, 2.59, 2.59, 13.4, -2.33], ["Al", "bulk", null, 8, 2.59, 2.59, 13.4, 2.33]]}, "r²SCAN_other_forms": [{"repeat_in_coincidence_cells": 1, "boundary_energy_J_m2": 1.684, "excess_volume_A3_per_A2": 0.47}, {"repeat_in_coincidence_cells": 1, "boundary_energy_J_m2": 1.818, "excess_volume_A3_per_A2": 0.54}], "r²SCAN_structure": {"about": "The relaxed bicrystal, in Cartesian Å. One boundary lies at z = 14.38, and the other at about 0.", "cell": [[4.234, 0.0, 0.0], [2.117, 15.981, 0.0], [0.0, 0.0, 28.763]], "atoms": ["Ir 5.29 8.58 1.09", "Al 3.18 14.71 1.16", "Ir 3.18 4.93 1.24", "Al 5.29 11.08 1.51", "Ir 1.06 1.29 1.61", "Al 3.18 7.38 1.77", "Ir 5.29 13.64 2.22", "Al 1.06 3.83 2.25", "Al 3.18 0.22 2.52", "Ir 3.18 9.98 2.55", "Ir 1.06 6.33 2.89", "Al 3.18 12.47 2.96", "Ir 3.18 2.68 3.23", "Al 5.29 8.86 3.54", "Ir 3.18 15.05 3.70", "Al 3.18 5.20 3.77", "Ir 5.29 11.40 4.10", "Al 1.06 1.55 4.16", "Ir 3.18 7.70 4.49", "Al 5.29 13.93 4.71", "Ir 1.06 4.06 4.83", "Al 3.18 10.26 5.05", "Ir 3.18 0.45 5.23", "Al 1.06 6.58 5.40", "Ir 3.18 12.79 5.66", "Al 3.18 2.94 5.77", "Ir 5.29 9.14 6.05", "Al 3.18 15.31 6.24", "Ir 3.18 5.45 6.41", "Al 5.29 11.67 6.64", "Ir 1.06 1.83 6.80", "Al 3.18 8.00 7.01", "Ir 5.29 14.18 7.25", "Al 1.06 4.34 7.39", "Ir 3.18 10.54 7.62", "Al 3.18 0.70 7.81", "Ir 1.06 6.87 7.96", "Al 3.18 13.06 8.25", "Ir 3.18 3.22 8.37", "Al 5.29 9.43 8.62", "Ir 3.18 15.56 8.82", "Al 3.18 5.76 8.96", "Ir 5.29 11.94 9.20", "Al 1.06 2.08 9.36", "Ir 3.18 8.30 9.54", "Al 5.29 14.45 9.89", "Ir 1.06 4.61 9.94", "Al 3.18 10.81 10.25", "Ir 3.18 0.96 10.37", "Al 1.06 7.17 10.49", "Ir 3.18 13.32 10.79", "Al 3.18 3.52 10.92", "Ir 5.29 9.68 11.12", "Ir 3.18 6.08 11.46", "Al 3.18 15.77 11.55", "Al 5.29 12.17 11.78", "Ir 1.06 2.34 11.87", "Al 3.18 8.64 12.24", "Ir 5.29 14.69 12.44", "Al 1.06 4.99 12.57", "Ir 3.18 11.07 12.79", "Al 3.18 1.23 12.91", "Ir 1.06 7.49 12.94", "Ir 3.18 3.83 13.33", "Ir 5.29 12.43 14.21", "Ir 1.06 0.26 14.22", "Al 3.18 6.30 14.23", "Al 5.29 9.88 14.24", "Al 1.06 2.84 14.26", "Al 3.18 13.71 14.33", "Ir 1.06 7.40 15.47", "Al 3.18 1.27 15.54", "Ir 3.18 11.05 15.62", "Al 1.06 4.90 15.89", "Ir 5.29 14.69 15.99", "Al 3.18 8.60 16.16", "Ir 1.06 2.34 16.60", "Al 5.29 12.15 16.63", "Al 3.18 15.77 16.90", "Ir 3.18 6.00 16.93", "Ir 5.29 9.65 17.27", "Al 3.18 3.51 17.34", "Ir 3.18 13.30 17.61", "Al 1.06 7.13 17.92", "Ir 3.18 0.93 18.08", "Al 3.18 10.78 18.16", "Ir 1.06 4.58 18.48", "Al 5.29 14.43 18.54", "Ir 3.18 8.28 18.87", "Al 1.06 2.05 19.09", "Ir 5.29 11.92 19.21", "Al 3.18 5.72 19.44", "Ir 3.18 15.53 19.62", "Al 5.29 9.40 19.78", "Ir 3.18 3.19 20.04", "Al 3.18 13.04 20.15", "Ir 1.06 6.85 20.43", "Al 3.18 0.68 20.63", "Ir 3.18 10.53 20.79", "Al 1.06 4.31 21.02", "Ir 5.29 14.15 21.18", "Al 3.18 7.98 21.39", "Ir 1.06 1.80 21.63", "Al 5.29 11.64 21.77", "Ir 3.18 5.44 22.00", "Al 3.18 15.28 22.19", "Ir 5.29 9.11 22.34", "Al 3.18 2.92 22.63", "Ir 3.18 12.77 22.75", "Al 1.06 6.56 23.00", "Ir 3.18 0.42 23.20", "Al 3.18 10.23 23.35", "Ir 1.06 4.04 23.58", "Al 5.29 13.91 23.74", "Ir 3.18 7.68 23.92", "Al 1.06 1.53 24.27", "Ir 5.29 11.37 24.32", "Al 3.18 5.17 24.63", "Ir 3.18 15.02 24.75", "Al 5.29 8.81 24.88", "Ir 3.18 2.67 25.17", "Al 3.18 12.47 25.30", "Ir 1.06 6.30 25.50", "Ir 3.18 9.90 25.84", "Al 3.18 0.21 25.93", "Al 1.06 3.81 26.16", "Ir 5.29 13.64 26.25", "Al 3.18 7.34 26.63", "Ir 1.06 1.29 26.82", "Al 5.29 10.99 26.95", "Ir 3.18 4.91 27.17", "Al 3.18 14.75 27.29", "Ir 5.29 8.49 27.32", "Ir 3.18 12.15 27.71", "Ir 1.06 3.56 28.59", "Ir 5.29 15.72 28.60", "Al 3.18 9.68 28.61", "Al 1.06 6.10 28.62", "Al 5.29 13.14 28.65", "Al 3.18 2.27 28.71"]}, "run_times": ["search for the boundary's low forms, on the learned potential NEP89 (in LAMMPS) and the learned potential PET-MAD, 2 runs: 545 to 951 s each on 16 vCPUs (AMD EPYC).", "r²SCAN relaxation of the bulk, in our DFT code (2 atoms): 16 s on 16 vCPUs (AMD EPYC).", "r²SCAN relaxation of one form of the boundary, with single points of it and of the perfect crystal, in our DFT code, 3 runs (132 to 140 atoms): 480 to 757 s each on 32 vCPUs (AMD EPYC, Intel Xeon).", "r²SCAN single points of the bicrystal and the perfect crystal, in our DFT code, 3 runs (132 to 140 atoms): 803 to 1,262 s each on 32 vCPUs (AMD EPYC, Intel Xeon).", "search for the weakest cut, on the learned potential PET-MAD (140 atoms): 109 s on 16 vCPUs (AMD EPYC).", "r²SCAN relaxation and single point of the cleaved cell, in our DFT code, 2 runs (140 atoms): 1,717 to 1,742 s each on 32 vCPUs (Intel Xeon).", "PBEsol relaxation of the bulk, in our DFT code (2 atoms): 14 s on 16 vCPUs (AMD EPYC).", "PBEsol single points of the bicrystal and the perfect crystal, in our DFT code (140 atoms): 272 s on 32 vCPUs (AMD EPYC).", "PBEsol single point of the cleaved cell, in our DFT code (140 atoms): 573 s on 32 vCPUs (Intel Xeon).", "RPBE relaxation of the bulk, in our DFT code (2 atoms): 12 s on 16 vCPUs (AMD EPYC).", "RPBE single points of the bicrystal and the perfect crystal, in our DFT code (140 atoms): 281 s on 32 vCPUs (AMD EPYC).", "RPBE single point of the cleaved cell, in our DFT code (140 atoms): 443 s on 32 vCPUs (Intel Xeon)."]}